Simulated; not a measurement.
{"material": "P4₂/mnm IrO₂(101) on P6₃/mmc MoSe₂(0001)", "family": "metals on semiconductors and insulators", "design": {"substrate": "MoSe2", "film": "IrO2", "fit": 1}, "method": "One abrupt interface between two stoichiometric slabs in vacuum, at 0 K, with the film strained to the substrate. Indices are on the axes of each space group's standard setting. Each crystal was relaxed beforehand in r²SCAN+rVV10 in VASP. The learned potential PET-MAD ranked its faces and endings, and with D3 chose the arrangement, and but for magnetic metals and some other magnets set the film's thinning and inner displacements and each slab's far face, which DFT holds as they are. r²SCAN+rVV10 in our DFT code (PAW, 480 eV, dipole correction) relaxed up to 6 Å on each side of the interface, and the same atoms of each slab alone, for up to three pairs of endings. The values are those of the pair with the highest work of separation less the cost of its two cuts, which is the potential's less what the bare slabs gain in DFT. Band edges are those of the unstrained bulk crystals in HSE06, plus any spin–orbit shift from r²SCAN in VASP, lined up by the atoms' potentials in each slab's middle, and followed to the interface along any field there.", "check_against_measurements": {"summary": "The barriers were compared with published measurements on 249 pairs, whatever face was measured and with a pair's two barriers related by its measured gap, and were 0.45 eV off for electrons and 0.53 for holes (root mean square), with the largest misses on wide gaps. Their differences between two substrates under one metal beat predicting none, though for electrons only narrowly without the gaps of over 5 eV, but those between two metals on one substrate didn't: they were 0.44 eV off against 0.38, though 70% of those measured at 0.2 eV or more had the right sign. The works were compared with those of 62 pairs, mostly from liquid drops on ceramics or glass and then raised by 28% (the median by which the solid metals' calculated surface energies exceed their liquids' measured surface tensions), and were 0.76 J/m² too high on average, most of all on nitrides, SiC and diamond, and their differences were worse than predicting none (1.04 against 0.54 J/m²). The dipole is unchecked. Where two metals' barriers were calculated to differ by 0.65 eV or more, the measured difference was typically a third of that, so a ranking of metals is the calculation's, and may not hold in real contacts. The 25 electron barriers that were calculated at 0.6 eV or less, with 1.5 eV or more for holes, were 0.5 eV too low on average. About a fifth of the library was added after this comparison: most of its magnets, ordered alloys and semimetals, every crystal of over 24 atoms, and those with Pr, Nd or a noble gas. Eleven electron barriers with those metals, seven of them Cr's, were then 0.77 eV off, or 0.43 without Cr on BN, which was 2.2 eV too low. Three more were stopped unfinished.", "properties": {"electron barrier": {"bar": "missed, with an error in a change of substrate of 0.63 eV, against a bar of 0.40 and 1.31 for predicting no change", "least_change_taken_as_resolved": "0.65 eV"}, "hole barrier": {"bar": "missed, with an error in a change of substrate of 0.80 eV, against a bar of 0.40 and 1.71 for predicting no change", "least_change_taken_as_resolved": "0.8 eV"}}, "failed": {"a barrier's change between two metals on one substrate": "an error of 0.44 eV, against a bar of 0.40 and 0.38 for predicting no change", "work of separation": "an error in a change of 1.04 J/m², against a bar of 0.45 and 0.54 for predicting no change"}}, "known_limit": "Against measurements of liquid metals on crystals with a gap, this method's works of separation did worse than predicting no change. They are those of ideal, clean faces, and can be many times the measured ones, above all on diamond, SiC and nitrides.", "warnings": ["Nothing tests whether the two crystals would react, or whether this interface could be grown. Other faces, endings or oxygen contents can give very different values."], "substrate": {"formula": "MoSe2", "space_group": "P6_3/mmc", "lattice_lengths_A": [3.31, 3.31, 13.126], "face": "(0001)", "cells_in_the_ending": 1, "outer_planes_before_relaxing": "Se, Mo at 1.7 Å", "hse06_gap_eV": 1.4, "r2scan_rvv10_gap_without_spin_orbit_coupling_eV": 1.0, "spin_orbit_coupling_included": true, "bare_ionisation_energy_eV": 5.4, "bare_electron_affinity_eV": 4.0}, "film": {"formula": "IrO2", "space_group": "P4_2/mnm", "lattice_lengths_A": [4.47, 4.47, 3.159], "face": "(101)", "cells_in_the_ending": 1, "outer_planes_before_relaxing": "O₂, Ir₂ at 0.8 Å, O₂ at 1.6 Å, O₂ at 2.6 Å", "note": "The lattice lengths are the unstrained crystal's, and the bare levels the strained film's.", "bare_work_function_eV": 5.42}, "fit": "3 cells of IrO₂(101) on 8 of MoSe₂(0001), with [10-1] along [1-100], in 75.9 Å² and 186 atoms; the film is strained by +4.7% and −1.3% in the plane and −1.3% along its normal", "values": {"electron_barrier_eV": 0.67, "hole_barrier_eV": 0.73, "work_of_separation_J_per_m2": 0.55, "shortest_distance_across_A": 2.7, "interface_dipole_eV": 0.75}, "standard_errors": {}, "definitions": {"electron_barrier_eV": "The substrate's conduction edge less the Fermi level.", "hole_barrier_eV": "The Fermi level less the substrate's valence edge.", "work_of_separation_J_per_m2": "The energy to part the interface into two relaxed slabs, with the film still strained.", "shortest_distance_across_A": "The shortest distance between an atom of the substrate and one of the film.", "interface_dipole_eV": "How far joining raises the film's levels against the substrate's, from where a common vacuum level puts them."}, "search": ["the learned potential PET-MAD, with D3's dispersion, relaxed 32 placings, and has a work of separation of 0.62 J/m² for this one", "MoSe₂ ends, before relaxing and in one cell of its face, in Se, Mo at 1.7 Å", "IrO₂ ends, before relaxing and in one cell of its face, in O₂, Ir₂ at 0.8 Å, O₂ at 1.6 Å, O₂ at 2.6 Å"], "other_endings": [], "bonding": "shortest distance across 2.70 Å (O–Se, the film's atom first); contacts within 1.17 times their covalent radii and 0.7 Å of both atoms' shortest: Ir–Se 5.3 per nm² at 2.89–2.95 Å", "structure": {"cell_A": [[0.0, 5.733, 0.0], [-13.24, 0.0, 0.0], [0.0, 0.0, 50.4]], "symbols": "Se Mo Se Se Mo Se Se Mo Se Se Mo Se Se Mo Se Se Mo Se Se Mo Se Se Mo Se Se Mo Se Se Mo Se Se Mo Se Se Mo Se Se Mo Se Se Mo Se Se Mo Se Se Mo Se Se Mo Se Se Mo Se Se Mo Se Se Mo Se Se Mo Se Se Mo Se Se Mo Se Se Mo Se Se Mo Se Se Mo Se Se Mo Se Se Mo Se Se Mo Se Se Mo Se Se Mo Se Se Mo Se O O Ir Ir O O O O Ir Ir O O O O Ir Ir O O O O Ir Ir O O O O Ir Ir O O O O Ir Ir O O O O Ir Ir O O O O Ir Ir O O O O Ir Ir O O O O Ir Ir O O O O Ir Ir O O O O Ir Ir O O O O Ir Ir O O O O Ir Ir O O O O Ir Ir O O", "substrate_atoms": 96, "positions_from_the_learned_potential_A": [[-8.27, 0.96, 6.77], [-9.93, 1.91, 8.43], [-8.27, 0.95, 10.08], [-9.93, 1.91, 13.36], [-8.27, 0.96, 15.02], [-9.93, 1.91, 16.68], [-8.27, 0.96, 19.92], [-9.93, 1.91, 21.58], [-8.27, 0.96, 23.24], [-9.88, 1.87, 26.37], [-8.27, 0.96, 28.12], [-9.99, 1.9, 29.67], [-9.93, 3.82, 6.77], [-11.58, 4.78, 8.43], [-9.93, 3.82, 10.08], [-11.58, 4.78, 13.36], [-9.93, 3.82, 15.02], [-11.58, 4.78, 16.68], [-9.93, 3.82, 19.92], [-11.58, 4.78, 21.58], [-9.93, 3.82, 23.24], [-11.63, 4.73, 26.37], [-9.94, 3.79, 28.0], [-11.52, 4.77, 29.67], [-4.96, 0.96, 6.77], [-6.62, 1.91, 8.43], [-4.96, 0.95, 10.08], [-6.62, 1.91, 13.36], [-4.96, 0.96, 15.02], [-6.62, 1.91, 16.68], [-4.96, 0.96, 19.92], [-6.62, 1.91, 21.58], [-4.96, 0.96, 23.24], [-6.53, 1.9, 26.57], [-4.97, 1.0, 28.36], [-6.73, 1.92, 29.96], [-6.62, 3.82, 6.77], [-8.27, 4.78, 8.43], [-6.62, 3.82, 10.08], [-8.27, 4.78, 13.36], [-6.62, 3.82, 15.02], [-8.27, 4.78, 16.68], [-6.62, 3.82, 19.92], [-8.27, 4.78, 21.58], [-6.62, 3.82, 23.24], [-8.19, 4.77, 26.46], [-6.65, 3.79, 28.22], [-8.37, 4.76, 29.68], [-1.65, 0.96, 6.77], [-3.31, 1.91, 8.43], [-1.65, 0.95, 10.08], [-3.31, 1.91, 13.36], [-1.66, 0.96, 15.02], [-3.31, 1.91, 16.68], [-1.66, 0.96, 19.92], [-3.31, 1.91, 21.58], [-1.66, 0.96, 23.24], [-3.33, 1.95, 26.69], [-1.62, 0.92, 28.22], [-3.17, 1.92, 29.92], [-3.31, 3.82, 6.77], [-4.96, 4.78, 8.43], [-3.31, 3.82, 10.08], [-4.96, 4.78, 13.36], [-3.31, 3.82, 15.02], [-4.96, 4.78, 16.68], [-3.31, 3.82, 19.92], [-4.96, 4.78, 21.58], [-3.31, 3.82, 23.24], [-4.93, 4.82, 26.69], [-3.29, 3.86, 28.36], [-5.1, 4.78, 29.93], [-11.58, 0.96, 6.77], [-13.24, 1.91, 8.43], [-11.58, 0.95, 10.08], [0.0, 1.91, 13.36], [-11.58, 0.96, 15.02], [0.0, 1.91, 16.68], [-11.58, 0.96, 19.92], [0.0, 1.91, 21.58], [-11.58, 0.96, 23.24], [-0.07, 1.9, 26.46], [-11.57, 0.92, 28.0], [-13.14, 1.9, 29.68], [-13.24, 3.82, 6.77], [-1.65, 4.78, 8.43], [-13.24, 3.82, 10.08], [-1.66, 4.78, 13.36], [0.0, 3.82, 15.02], [-1.66, 4.78, 16.68], [0.0, 3.82, 19.92], [-1.66, 4.78, 21.58], [0.0, 3.82, 23.24], [-1.74, 4.77, 26.56], [-0.0, 3.83, 28.11], [-1.54, 4.78, 29.96], [-6.53, 5.31, 43.63], [-6.14, 2.44, 43.63], [-5.35, 0.89, 42.84], [-7.31, 3.75, 42.84], [-8.34, 2.09, 42.08], [-8.74, 4.96, 42.08], [-6.56, 3.48, 41.07], [-6.1, 0.61, 41.07], [-5.2, 4.7, 40.31], [-7.45, 1.84, 40.31], [-8.31, 0.2, 39.51], [-8.76, 3.07, 39.51], [-6.54, 1.6, 38.54], [-6.12, 4.47, 38.53], [-5.23, 2.83, 37.74], [-7.43, 5.7, 37.74], [-8.29, 4.05, 36.95], [-8.75, 1.2, 36.96], [-6.59, 5.5, 35.95], [-6.07, 2.63, 35.94], [-5.24, 0.96, 35.17], [-7.41, 3.83, 35.16], [-8.25, 2.16, 34.4], [-8.79, 5.04, 34.46], [-6.59, 3.63, 33.34], [-6.08, 0.77, 33.34], [-5.13, 4.82, 32.6], [-7.51, 1.98, 32.57], [-8.41, 0.37, 31.93], [-8.83, 3.24, 31.92], [-10.94, 5.31, 43.63], [-10.55, 2.44, 43.63], [-9.77, 0.89, 42.84], [-11.72, 3.75, 42.84], [-12.75, 2.09, 42.08], [-13.15, 4.96, 42.08], [-10.97, 3.48, 41.07], [-10.51, 0.61, 41.07], [-9.62, 4.7, 40.31], [-11.87, 1.84, 40.31], [-12.72, 0.2, 39.51], [-13.18, 3.07, 39.51], [-10.95, 1.6, 38.54], [-10.53, 4.47, 38.53], [-9.64, 2.83, 37.74], [-11.84, 5.7, 37.74], [-12.73, 4.06, 36.96], [-13.19, 1.18, 36.96], [-10.99, 5.49, 35.97], [-10.5, 2.63, 35.97], [-9.64, 0.98, 35.19], [-11.84, 3.84, 35.2], [-12.7, 2.18, 34.46], [-13.24, 5.02, 34.4], [-10.95, 3.6, 33.45], [-10.55, 0.73, 33.45], [-9.59, 4.82, 32.7], [-11.91, 1.95, 32.7], [-12.67, 0.38, 31.92], [-13.09, 3.24, 31.93], [-2.11, 5.31, 43.63], [-1.73, 2.44, 43.63], [-0.94, 0.89, 42.84], [-2.89, 3.75, 42.84], [-3.93, 2.09, 42.08], [-4.32, 4.96, 42.08], [-2.15, 3.48, 41.07], [-1.68, 0.61, 41.07], [-0.79, 4.7, 40.31], [-3.04, 1.84, 40.31], [-3.9, 0.2, 39.51], [-4.35, 3.07, 39.51], [-2.12, 1.6, 38.54], [-1.71, 4.47, 38.53], [-0.81, 2.83, 37.74], [-3.02, 5.7, 37.74], [-3.88, 4.04, 36.96], [-4.37, 1.18, 36.96], [-2.18, 5.49, 35.95], [-1.66, 2.63, 35.95], [-0.83, 0.96, 35.16], [-3.01, 3.83, 35.17], [-3.79, 2.11, 34.45], [-4.46, 4.98, 34.45], [-2.18, 3.64, 33.34], [-1.66, 0.76, 33.34], [-0.74, 4.84, 32.57], [-3.12, 1.95, 32.61], [-3.82, 0.29, 31.96], [-4.43, 3.15, 31.96]], "relaxed_positions_A": [[-8.27, 0.96, 6.77], [-9.93, 1.91, 8.43], [-8.27, 0.95, 10.08], [-9.93, 1.91, 13.36], [-8.27, 0.96, 15.02], [-9.93, 1.91, 16.68], [-8.27, 0.96, 19.92], [-9.93, 1.91, 21.58], [-8.27, 0.96, 23.24], [-9.91, 1.87, 26.38], [-8.28, 0.95, 28.09], [-9.98, 1.89, 29.71], [-9.93, 3.82, 6.77], [-11.58, 4.78, 8.43], [-9.93, 3.82, 10.08], [-11.58, 4.78, 13.36], [-9.93, 3.82, 15.02], [-11.58, 4.78, 16.68], [-9.93, 3.82, 19.92], [-11.58, 4.78, 21.58], [-9.93, 3.82, 23.24], [-11.6, 4.74, 26.38], [-9.94, 3.78, 28.02], [-11.53, 4.75, 29.71], [-4.96, 0.96, 6.77], [-6.62, 1.91, 8.43], [-4.96, 0.95, 10.08], [-6.62, 1.91, 13.36], [-4.96, 0.96, 15.02], [-6.62, 1.91, 16.68], [-4.96, 0.96, 19.92], [-6.62, 1.91, 21.58], [-4.96, 0.96, 23.24], [-6.58, 1.89, 26.49], [-4.97, 0.97, 28.22], [-6.69, 1.91, 29.85], [-6.62, 3.82, 6.77], [-8.27, 4.78, 8.43], [-6.62, 3.82, 10.08], [-8.27, 4.78, 13.36], [-6.62, 3.82, 15.02], [-8.27, 4.78, 16.68], [-6.62, 3.82, 19.92], [-8.27, 4.78, 21.58], [-6.62, 3.82, 23.24], [-8.24, 4.76, 26.41], [-6.64, 3.8, 28.12], [-8.32, 4.76, 29.67], [-1.65, 0.96, 6.77], [-3.31, 1.91, 8.43], [-1.65, 0.95, 10.08], [-3.31, 1.91, 13.36], [-1.66, 0.96, 15.02], [-3.31, 1.91, 16.68], [-1.66, 0.96, 19.92], [-3.31, 1.91, 21.58], [-1.66, 0.96, 23.24], [-3.33, 1.93, 26.54], [-1.63, 0.93, 28.12], [-3.2, 1.91, 29.81], [-3.31, 3.82, 6.77], [-4.96, 4.78, 8.43], [-3.31, 3.82, 10.08], [-4.96, 4.78, 13.36], [-3.31, 3.82, 15.02], [-4.96, 4.78, 16.68], [-3.31, 3.82, 19.92], [-4.96, 4.78, 21.58], [-3.31, 3.82, 23.24], [-4.95, 4.8, 26.54], [-3.3, 3.84, 28.21], [-5.07, 4.78, 29.81], [-11.58, 0.96, 6.77], [-13.24, 1.91, 8.43], [-11.58, 0.95, 10.08], [0.0, 1.91, 13.36], [-11.58, 0.96, 15.02], [0.0, 1.91, 16.68], [-11.58, 0.96, 19.92], [0.0, 1.91, 21.58], [-11.58, 0.96, 23.24], [-0.03, 1.9, 26.41], [-11.58, 0.92, 28.02], [-13.19, 1.89, 29.67], [-13.24, 3.82, 6.77], [-1.65, 4.78, 8.43], [-13.24, 3.82, 10.08], [-1.66, 4.78, 13.36], [0.0, 3.82, 15.02], [-1.66, 4.78, 16.68], [0.0, 3.82, 19.92], [-1.66, 4.78, 21.58], [0.0, 3.82, 23.24], [-1.7, 4.76, 26.48], [0.01, 3.81, 28.08], [-1.59, 4.78, 29.85], [-6.53, 5.31, 43.67], [-6.14, 2.44, 43.67], [-5.36, 0.89, 42.89], [-7.31, 3.76, 42.89], [-8.34, 2.1, 42.12], [-8.74, 4.97, 42.13], [-6.56, 3.48, 41.11], [-6.1, 0.62, 41.11], [-5.21, 4.71, 40.35], [-7.46, 1.85, 40.35], [-8.31, 0.21, 39.55], [-8.77, 3.07, 39.55], [-6.54, 1.61, 38.58], [-6.12, 4.48, 38.58], [-5.23, 2.84, 37.79], [-7.43, 5.71, 37.79], [-8.3, 4.06, 37.01], [-8.76, 1.21, 37.01], [-6.58, 5.5, 36.01], [-6.08, 2.63, 36.01], [-5.25, 0.97, 35.23], [-7.41, 3.84, 35.22], [-8.28, 2.19, 34.48], [-8.78, 5.08, 34.52], [-6.56, 3.61, 33.43], [-6.11, 0.74, 33.43], [-5.14, 4.82, 32.7], [-7.52, 1.96, 32.67], [-8.38, 0.39, 32.0], [-8.77, 3.26, 32.0], [-10.94, 5.31, 43.67], [-10.56, 2.44, 43.67], [-9.77, 0.89, 42.89], [-11.72, 3.76, 42.89], [-12.76, 2.1, 42.12], [-13.15, 4.97, 42.13], [-10.98, 3.48, 41.11], [-10.51, 0.62, 41.11], [-9.62, 4.71, 40.35], [-11.87, 1.85, 40.35], [-12.73, 0.21, 39.55], [-13.18, 3.07, 39.55], [-10.96, 1.61, 38.58], [-10.54, 4.48, 38.58], [-9.64, 2.84, 37.79], [-11.85, 5.71, 37.79], [-12.73, 4.07, 37.01], [-13.19, 1.2, 37.01], [-10.98, 5.5, 36.02], [-10.51, 2.63, 36.02], [-9.65, 0.99, 35.24], [-11.84, 3.85, 35.24], [-12.71, 2.21, 34.52], [-13.21, 5.06, 34.48], [-10.95, 3.6, 33.49], [-10.54, 0.73, 33.49], [-9.56, 4.82, 32.75], [-11.93, 1.95, 32.75], [-12.72, 0.4, 32.0], [-13.11, 3.26, 32.0], [-2.12, 5.31, 43.67], [-1.73, 2.44, 43.67], [-0.94, 0.89, 42.89], [-2.9, 3.76, 42.89], [-3.93, 2.1, 42.12], [-4.33, 4.97, 42.13], [-2.15, 3.48, 41.11], [-1.69, 0.62, 41.11], [-0.8, 4.71, 40.35], [-3.04, 1.85, 40.35], [-3.9, 0.21, 39.55], [-4.35, 3.07, 39.55], [-2.13, 1.61, 38.58], [-1.71, 4.48, 38.58], [-0.82, 2.84, 37.79], [-3.02, 5.71, 37.79], [-3.89, 4.06, 37.01], [-4.36, 1.2, 37.01], [-2.17, 5.49, 36.01], [-1.67, 2.63, 36.01], [-0.84, 0.98, 35.22], [-3.0, 3.84, 35.23], [-3.84, 2.16, 34.51], [-4.41, 5.03, 34.51], [-2.14, 3.61, 33.43], [-1.69, 0.74, 33.43], [-0.73, 4.83, 32.67], [-3.11, 1.95, 32.7], [-3.89, 0.34, 32.02], [-4.36, 3.21, 32.02]], "largest_force_eV_per_A": 0.097}, "run_times": ["structure search with the learned potential PET-MAD and D3 (186 atoms): 464 s on 16 vCPUs (AMD EPYC).", "r²SCAN+rVV10 potentials and edges of a bulk crystal in our DFT code (6 atoms): 5 s on 16 vCPUs (AMD EPYC).", "HSE06 band edges of a bulk crystal in our DFT code (6 atoms): 9 s on 16 vCPUs (AMD EPYC).", "r²SCAN+rVV10 relaxation of a slab in our DFT code, 3 runs (90 to 186 atoms): 124 to 1,661 s each on 16 vCPUs (AMD EPYC, Intel Xeon).", "r²SCAN+rVV10 single point of a slab in our DFT code (186 atoms): 738 s on 60 vCPUs (AMD EPYC).", "r²SCAN+rVV10 single point of a slab in our DFT code, 2 runs (90 to 96 atoms): 167 to 357 s each on 16 vCPUs (Intel Xeon)."]}